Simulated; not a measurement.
{"series": "Light impurities in NbAl₃, at Al vacancies", "what_changes": "the guest", "about": "These values are gathered from the members' own records, and the series may have further members that aren't given here. A pair of members is compared in the methods that have both. The methods disagree on it if two put it in opposite orders, each by more than any stated margin, and it's otherwise too close to tell if one is within that margin. Signs are counted likewise. A percentage is null where the mean size is within the margin. Agreement between methods doesn't show that they're right.", "quantities": [{"quantity": "the static solution energy from the guest's element, with the removed atom going to its own pure element, in eV", "methods_and_checks": ["Calculated in VASP, in an ideal crystal, at r²SCAN's structures, which began from learned potentials' searches. The other methods are single points. We found no sound measurement for this sort of guest and host, so these values are unchecked."], "members": [{"member": "H", "note": "The guest's element is taken as H₂ gas. Al has 2 kinds of site, and its lowest vacancy found is on the Wyckoff site 2b with or without the guest. Its own record lists a doubt.", "r²SCAN": 2.08, "r²SCAN+rVV10": 2.09, "PBEsol": 1.79, "RPBE": 1.92}, {"member": "He", "note": "The guest's element is taken as He gas. Al has 2 kinds of site, and its lowest vacancy found is on the Wyckoff site 2b with or without the guest.", "r²SCAN": 3.93, "r²SCAN+rVV10": 3.97, "PBEsol": 3.73, "RPBE": 3.66}, {"member": "B", "note": "The guest's element is taken as α-rhombohedral B. Al has 2 kinds of site, and its lowest vacancy found is on the Wyckoff site 2b with or without the guest.", "r²SCAN": 1.95, "r²SCAN+rVV10": 1.92, "PBEsol": 1.82, "RPBE": 1.83}, {"member": "N", "note": "The guest's element is taken as N₂ gas. Al has 2 kinds of site, and its lowest vacancy found is on the Wyckoff site 2b with or without the guest.", "r²SCAN": 1.78, "r²SCAN+rVV10": 1.72, "PBEsol": 1.48, "RPBE": 1.92}, {"member": "O", "note": "The guest's element is taken as O₂ gas. Al has 2 kinds of site, and its lowest vacancy found is on the Wyckoff site 2b alone, and on the site 4d with the guest, so the binding energy includes that move.", "r²SCAN": 0.26, "r²SCAN+rVV10": 0.22, "PBEsol": 0.08, "RPBE": 0.43}, {"member": "F", "note": "The guest's element is taken as F₂ gas. Al has 2 kinds of site, and its lowest vacancy found is on the Wyckoff site 2b with or without the guest.", "r²SCAN": 0.22, "r²SCAN+rVV10": 0.19, "PBEsol": 0.26, "RPBE": 0.4}, {"member": "P", "note": "The guest's element is taken as P₂ gas, which is not its standard state. Al has 2 kinds of site, and its lowest vacancy found is on the Wyckoff site 2b alone, and on the site 4d with the guest, so the binding energy includes that move.", "r²SCAN": -0.21, "r²SCAN+rVV10": -0.42, "PBEsol": -0.65, "RPBE": 0.1}, {"member": "S", "note": "The guest's element is taken as S₂ gas, which is not its standard state. Al has 2 kinds of site, and its lowest vacancy found is on the Wyckoff site 2b with or without the guest.", "r²SCAN": 1.25, "r²SCAN+rVV10": 1.04, "PBEsol": 0.68, "RPBE": 1.41}, {"member": "Cl", "note": "The guest's element is taken as Cl₂ gas. Al has 2 kinds of site, and its lowest vacancy found is on the Wyckoff site 2b with or without the guest.", "r²SCAN": 3.07, "r²SCAN+rVV10": 2.89, "PBEsol": 2.64, "RPBE": 3.19}, {"member": "Ar", "note": "The guest's element is taken as Ar gas. In the lowest interstitial at least one of the host's atoms has left its own site, which may take a high barrier. The values assume that such an atom stays near, though it may go off altogether and leave the guest with a vacancy. By the quicker settings, the guest in the undisturbed crystal lies about 0.5 eV higher, and would have a higher solution energy, a stronger binding to vacancies and perhaps a lower barrier, by up to that much. Al has 2 kinds of site, and its lowest vacancy found is on the Wyckoff site 2b with or without the guest. Its own record lists a doubt.", "r²SCAN": 7.67, "r²SCAN+rVV10": 7.53, "PBEsol": 6.94, "RPBE": 7.41}, {"member": "Br", "note": "The guest's element is taken as Br₂ gas, which is not its standard state. Al has 2 kinds of site, and its lowest vacancy found is on the Wyckoff site 2b alone, and on the site 4d with the guest, so the binding energy includes that move.", "r²SCAN": 3.75, "r²SCAN+rVV10": 3.55, "PBEsol": 3.03, "RPBE": 3.7}, {"member": "I", "note": "The guest's element is taken as I₂ gas, which is not its standard state. In the lowest interstitial at least one of the host's atoms has left its own site, which may take a high barrier. The values assume that such an atom stays near, though it may go off altogether and leave the guest with a vacancy. Al has 2 kinds of site, and its lowest vacancy found is on the Wyckoff site 2b alone, and on the site 4d with the guest, so the binding energy includes that move. Its own record lists a doubt.", "r²SCAN": 4.6, "r²SCAN+rVV10": 4.33, "PBEsol": 3.71, "RPBE": 4.49}], "agreement": {"margin": 0.03, "all methods": {"on_each_member's_sign": {"agree": 11, "disagree": 1}, "on_each_pair's_order": {"agree": 60, "disagree": 3, "too_close_to_tell": 3}}, "r²SCAN+rVV10 against r²SCAN": {"on_each_member's_sign": {"agree": 12, "disagree": 0}, "on_each_pair's_order": {"agree": 65, "disagree": 0, "too_close_to_tell": 1}, "mean_difference": -0.11, "mean_absolute_difference_as_percent_of_the_mean_size": 4.6, "mean_absolute_difference_in_changes_between_members_as_percent_of_their_mean_size": 4.8}, "PBEsol against r²SCAN": {"on_each_member's_sign": {"agree": 12, "disagree": 0}, "on_each_pair's_order": {"agree": 63, "disagree": 1, "too_close_to_tell": 2}, "mean_difference": -0.403, "mean_absolute_difference_as_percent_of_the_mean_size": 16.0, "mean_absolute_difference_in_changes_between_members_as_percent_of_their_mean_size": 13.0}, "RPBE against r²SCAN": {"on_each_member's_sign": {"agree": 11, "disagree": 1}, "on_each_pair's_order": {"agree": 62, "disagree": 2, "too_close_to_tell": 2}, "mean_difference": 0.00917, "mean_absolute_difference_as_percent_of_the_mean_size": 6.7, "mean_absolute_difference_in_changes_between_members_as_percent_of_their_mean_size": 8.9}}}, {"quantity": "the static binding energy of an interstitial guest to the vacancy, positive where they attract, in eV", "methods_and_checks": ["Calculated in VASP, in an ideal crystal, at r²SCAN's structures, which began from learned potentials' searches. The other methods are single points. We found no sound measurement for this sort of guest and host, so these values are unchecked."], "members": [{"member": "H", "note": "Al has 2 kinds of site, and its lowest vacancy found is on the Wyckoff site 2b with or without the guest. Its own record lists a doubt.", "r²SCAN": 0.85, "r²SCAN+rVV10": 0.87, "PBEsol": 0.85, "RPBE": 0.79}, {"member": "He", "note": "Al has 2 kinds of site, and its lowest vacancy found is on the Wyckoff site 2b with or without the guest.", "r²SCAN": 2.41, "r²SCAN+rVV10": 2.42, "PBEsol": 2.18, "RPBE": 2.23}, {"member": "B", "note": "Al has 2 kinds of site, and its lowest vacancy found is on the Wyckoff site 2b with or without the guest.", "r²SCAN": 2.16, "r²SCAN+rVV10": 2.26, "PBEsol": 2.06, "RPBE": 1.75}, {"member": "N", "note": "Al has 2 kinds of site, and its lowest vacancy found is on the Wyckoff site 2b with or without the guest.", "r²SCAN": 1.37, "r²SCAN+rVV10": 1.37, "PBEsol": 1.31, "RPBE": 1.26}, {"member": "O", "note": "Al has 2 kinds of site, and its lowest vacancy found is on the Wyckoff site 2b alone, and on the site 4d with the guest, so the binding energy includes that move.", "r²SCAN": 0.61, "r²SCAN+rVV10": 0.61, "PBEsol": 0.58, "RPBE": 0.56}, {"member": "F", "note": "Al has 2 kinds of site, and its lowest vacancy found is on the Wyckoff site 2b with or without the guest.", "r²SCAN": 1.52, "r²SCAN+rVV10": 1.55, "PBEsol": 1.51, "RPBE": 1.46}, {"member": "P", "note": "Al has 2 kinds of site, and its lowest vacancy found is on the Wyckoff site 2b alone, and on the site 4d with the guest, so the binding energy includes that move.", "r²SCAN": 5.85, "r²SCAN+rVV10": 5.95, "PBEsol": 5.68, "RPBE": 5.18}, {"member": "S", "note": "Al has 2 kinds of site, and its lowest vacancy found is on the Wyckoff site 2b with or without the guest.", "r²SCAN": 4.45, "r²SCAN+rVV10": 4.58, "PBEsol": 4.27, "RPBE": 3.84}, {"member": "Cl", "note": "Al has 2 kinds of site, and its lowest vacancy found is on the Wyckoff site 2b with or without the guest.", "r²SCAN": 4.57, "r²SCAN+rVV10": 4.66, "PBEsol": 4.37, "RPBE": 4.03}, {"member": "Ar", "note": "In the lowest interstitial at least one of the host's atoms has left its own site, which may take a high barrier. The values assume that such an atom stays near, though it may go off altogether and leave the guest with a vacancy. By the quicker settings, the guest in the undisturbed crystal lies about 0.5 eV higher, and would have a higher solution energy, a stronger binding to vacancies and perhaps a lower barrier, by up to that much. Al has 2 kinds of site, and its lowest vacancy found is on the Wyckoff site 2b with or without the guest. Its own record lists a doubt.", "r²SCAN": 5.38, "r²SCAN+rVV10": 5.46, "PBEsol": 5.4, "RPBE": 4.98}, {"member": "Br", "note": "Al has 2 kinds of site, and its lowest vacancy found is on the Wyckoff site 2b alone, and on the site 4d with the guest, so the binding energy includes that move.", "r²SCAN": 6.01, "r²SCAN+rVV10": 6.12, "PBEsol": 5.95, "RPBE": 5.51}, {"member": "I", "note": "In the lowest interstitial at least one of the host's atoms has left its own site, which may take a high barrier. The values assume that such an atom stays near, though it may go off altogether and leave the guest with a vacancy. Al has 2 kinds of site, and its lowest vacancy found is on the Wyckoff site 2b alone, and on the site 4d with the guest, so the binding energy includes that move. Its own record lists a doubt.", "r²SCAN": 6.51, "r²SCAN+rVV10": 6.6, "PBEsol": 6.34, "RPBE": 5.9}], "agreement": {"margin": 0.03, "all methods": {"on_each_member's_sign": {"agree": 12, "disagree": 0}, "on_each_pair's_order": {"agree": 66, "disagree": 0}}, "r²SCAN+rVV10 against r²SCAN": {"on_each_member's_sign": {"agree": 12, "disagree": 0}, "on_each_pair's_order": {"agree": 66, "disagree": 0}, "mean_difference": 0.0633, "mean_absolute_difference_as_percent_of_the_mean_size": 1.8, "mean_absolute_difference_in_changes_between_members_as_percent_of_their_mean_size": 2.1}, "PBEsol against r²SCAN": {"on_each_member's_sign": {"agree": 12, "disagree": 0}, "on_each_pair's_order": {"agree": 66, "disagree": 0}, "mean_difference": -0.0992, "mean_absolute_difference_as_percent_of_the_mean_size": 3.0, "mean_absolute_difference_in_changes_between_members_as_percent_of_their_mean_size": 4.0}, "RPBE against r²SCAN": {"on_each_member's_sign": {"agree": 12, "disagree": 0}, "on_each_pair's_order": {"agree": 66, "disagree": 0}, "mean_difference": -0.35, "mean_absolute_difference_as_percent_of_the_mean_size": 10.1, "mean_absolute_difference_in_changes_between_members_as_percent_of_their_mean_size": 10.9}}}]}